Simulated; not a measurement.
{"material": "P6/mmm LaGa₂(0001) on P-3m1 HfS₂(0001)", "family": "metals on semiconductors and insulators", "design": {"substrate": "HfS2", "film": "LaGa2", "fit": 1}, "method": "One abrupt interface between two stoichiometric slabs in vacuum, at 0 K, with the film strained to the substrate. Indices are on the axes of each space group's standard setting. Each crystal was relaxed beforehand in r²SCAN+rVV10 in VASP. The learned potential PET-MAD ranked its faces and endings, and with D3 chose the arrangement, and but for magnetic metals and some other magnets set the film's thinning and inner displacements and each slab's far face, which DFT holds as they are. r²SCAN+rVV10 in our DFT code (PAW, 480 eV, dipole correction) relaxed up to 6 Å on each side of the interface, and the same atoms of each slab alone, for up to three pairs of endings. The values are those of the pair with the highest work of separation less the cost of its two cuts, which is the potential's less what the bare slabs gain in DFT. Band edges are those of the unstrained bulk crystals in HSE06, plus any spin–orbit shift from r²SCAN in VASP, lined up by the atoms' potentials in each slab's middle, and followed to the interface along any field there.", "check_against_measurements": {"summary": "The barriers were compared with published measurements on 249 pairs, whatever face was measured and with a pair's two barriers related by its measured gap, and were 0.45 eV off for electrons and 0.53 for holes (root mean square), with the largest misses on wide gaps. Their differences between two substrates under one metal beat predicting none, though for electrons only narrowly without the gaps of over 5 eV, but those between two metals on one substrate didn't: they were 0.44 eV off against 0.38, though 70% of those measured at 0.2 eV or more had the right sign. The works were compared with those of 62 pairs, mostly from liquid drops on ceramics or glass and then raised by 28% (the median by which the solid metals' calculated surface energies exceed their liquids' measured surface tensions), and were 0.76 J/m² too high on average, most of all on nitrides, SiC and diamond, and their differences were worse than predicting none (1.04 against 0.54 J/m²). The dipole is unchecked. Where two metals' barriers were calculated to differ by 0.65 eV or more, the measured difference was typically a third of that, so a ranking of metals is the calculation's, and may not hold in real contacts. The 25 electron barriers that were calculated at 0.6 eV or less, with 1.5 eV or more for holes, were 0.5 eV too low on average. About a fifth of the library was added after this comparison: most of its magnets, ordered alloys and semimetals, every crystal of over 24 atoms, and those with Pr, Nd or a noble gas. Eleven electron barriers with those metals, seven of them Cr's, were then 0.77 eV off, or 0.43 without Cr on BN, which was 2.2 eV too low. Three more were stopped unfinished.", "properties": {"electron barrier": {"bar": "missed, with an error in a change of substrate of 0.63 eV, against a bar of 0.40 and 1.31 for predicting no change", "least_change_taken_as_resolved": "0.65 eV"}, "hole barrier": {"bar": "missed, with an error in a change of substrate of 0.80 eV, against a bar of 0.40 and 1.71 for predicting no change", "least_change_taken_as_resolved": "0.8 eV"}}, "failed": {"a barrier's change between two metals on one substrate": "an error of 0.44 eV, against a bar of 0.40 and 0.38 for predicting no change", "work of separation": "an error in a change of 1.04 J/m², against a bar of 0.45 and 0.54 for predicting no change"}}, "known_limit": "Against measurements of liquid metals on crystals with a gap, this method's works of separation did worse than predicting no change. They are those of ideal, clean faces, and can be many times the measured ones, above all on diamond, SiC and nitrides.", "warnings": ["Nothing tests how far the two crystals would react in time, or whether this interface could be grown. Other faces, endings or oxygen contents can give very different values."], "caution": "Some of these results are doubtful; see the notes after them.", "substrate": {"formula": "HfS2", "space_group": "P-3m1", "lattice_lengths_A": [3.63, 3.63, 5.885], "face": "(0001)", "cells_in_the_ending": 1, "outer_planes_before_relaxing": "S, Hf at 1.4 Å, S at 2.9 Å", "on_the_relaxed_bare_face": "each element's outermost atom lies at a depth of 0.0 Å for S and 1.4 Å for Hf", "hse06_gap_eV": 1.85, "r2scan_rvv10_gap_without_spin_orbit_coupling_eV": 1.33, "spin_orbit_coupling_included": true, "bare_ionisation_energy_eV": 6.81, "bare_electron_affinity_eV": 4.96}, "film": {"formula": "LaGa2", "space_group": "P6/mmm", "lattice_lengths_A": [4.283, 4.283, 4.457], "face": "(0001)", "cells_in_the_ending": 1, "outer_planes_before_relaxing": "La, Ga₂ at 2.2 Å", "on_the_relaxed_bare_face": "each element's outermost atom lies at a depth of 0.0 Å for La and 2.0 Å for Ga", "note": "The lattice lengths are the unstrained crystal's, and the bare levels the strained film's.", "bare_work_function_eV": 3.35}, "fit": "3 cells of LaGa₂(0001) on 4 of HfS₂(0001), with [01-10] along [11-20], in 45.6 Å² and 75 atoms; the film is strained by −2.1% and −2.1% in the plane and +2.3% along its normal", "values": {"electron_barrier_eV": 0.23, "hole_barrier_eV": 1.61, "work_of_separation_J_per_m2": 1.99, "shortest_distance_across_A": 2.71, "interface_dipole_eV": -1.84}, "standard_errors": {"electron_barrier_eV": 0.2, "hole_barrier_eV": 0.2, "interface_dipole_eV": 0.2}, "definitions": {"electron_barrier_eV": "The substrate's conduction edge less the Fermi level.", "hole_barrier_eV": "The Fermi level less the substrate's valence edge.", "work_of_separation_J_per_m2": "The energy to part the interface into two relaxed slabs, with the film still strained.", "shortest_distance_across_A": "The shortest distance between an atom of the substrate and one of the film.", "interface_dipole_eV": "How far joining raises the film's levels against the substrate's, from where a common vacuum level puts them.", "standard_errors": "Rough allowances for tied endings, a field in a slab, charge in r²SCAN's bands or a semimetal's gap on the k-mesh. They aren't statistical, and leave out the method's own error."}, "search": ["the learned potential PET-MAD, with D3's dispersion, relaxed 32 placings of 2 pairs of endings, and has a work of separation of 2.05 J/m² for this one", "HfS₂ ends, before relaxing and in one cell of its face, in S, Hf at 1.4 Å, S at 2.9 Å", "LaGa₂ ends, before relaxing and in one cell of its face, in La, Ga₂ at 2.2 Å"], "other_endings": ["in the same DFT with LaGa₂ ending in Ga₂, La at 2.2 Å, which ranks 1.42 J/m² behind: electron barrier 0.30 eV, hole barrier 1.55 eV, dipole −0.81 eV and work of separation 0.57 J/m², with a bare work function of 4.45 eV for LaGa₂ and Ga–S nearest across (its joined cell's furthest atom, of Ga, moved 0.41 Å)"], "bonding": "shortest distance across 2.71 Å (La–S, the film's atom first); contacts within 1.17 times their covalent radii and 0.7 Å of both atoms' shortest: La–S 15.3 per nm² at 2.71–3.05 Å", "structure": {"cell_A": [[7.26, 0.0, 0.0], [-3.63, 6.287, 0.0], [0.0, 0.0, 48.0]], "symbols": "S Hf S S Hf S S Hf S S Hf S S Hf S S Hf S S Hf S S Hf S S Hf S S Hf S S Hf S S Hf S S Hf S S Hf S S Hf S S Hf S Ga Ga La Ga Ga La Ga Ga La Ga Ga La Ga Ga La Ga Ga La Ga Ga La Ga Ga La Ga Ga La", "substrate_atoms": 48, "positions_from_the_learned_potential_A": [[1.81, 1.04, 7.17], [3.62, 6.27, 8.6], [-0.0, 2.09, 10.04], [1.81, 1.05, 13.05], [0.0, 0.0, 14.48], [-0.0, 2.1, 15.92], [1.81, 1.05, 18.93], [0.0, 0.0, 20.37], [-0.0, 2.1, 21.81], [1.81, 1.07, 24.75], [7.23, 0.03, 26.12], [0.0, 2.11, 27.74], [-0.0, 4.18, 7.17], [5.44, 3.13, 8.6], [-1.82, 5.23, 10.04], [-0.0, 4.19, 13.05], [5.44, 3.14, 14.48], [-1.81, 5.24, 15.92], [-0.0, 4.19, 18.93], [5.44, 3.14, 20.37], [-1.81, 5.24, 21.81], [0.01, 4.2, 24.75], [5.44, 3.13, 26.12], [-1.82, 5.26, 27.51], [5.44, 1.04, 7.17], [-0.01, 6.27, 8.6], [3.63, 2.09, 10.04], [5.44, 1.05, 13.05], [3.63, 0.0, 14.48], [3.63, 2.1, 15.92], [5.44, 1.05, 18.93], [3.63, 0.0, 20.37], [3.63, 2.1, 21.81], [5.44, 1.06, 24.71], [3.65, 0.03, 26.13], [3.62, 2.12, 27.74], [3.63, 4.18, 7.17], [1.81, 3.13, 8.6], [1.81, 5.23, 10.04], [3.63, 4.19, 13.05], [1.81, 3.14, 14.48], [1.81, 5.24, 15.92], [3.63, 4.19, 18.93], [1.81, 3.14, 20.37], [1.81, 5.24, 21.81], [3.62, 4.2, 24.75], [1.81, 3.16, 26.16], [1.81, 5.24, 27.74], [0.58, 1.04, 40.83], [-0.63, 3.14, 40.83], [1.8, 3.15, 38.82], [0.58, 1.05, 36.62], [-0.63, 3.15, 36.62], [1.8, 3.15, 34.38], [0.59, 1.04, 32.29], [-0.61, 3.1, 31.96], [1.79, 3.15, 29.9], [4.21, 3.14, 40.83], [3.0, 5.24, 40.83], [-1.83, 5.24, 38.82], [4.21, 3.15, 36.62], [3.0, 5.25, 36.62], [-1.83, 5.25, 34.41], [4.21, 3.15, 32.3], [2.96, 5.24, 31.97], [-1.84, 5.24, 30.25], [0.58, 5.23, 40.83], [3.0, 1.04, 40.83], [5.43, 1.05, 38.82], [0.58, 5.25, 36.62], [3.0, 1.05, 36.62], [5.43, 1.05, 34.38], [0.57, 5.24, 32.28], [3.03, 1.08, 31.95], [5.42, 1.05, 29.82]], "relaxed_positions_A": [[1.81, 1.04, 7.17], [3.62, 6.27, 8.6], [-0.0, 2.09, 10.04], [1.81, 1.05, 13.05], [0.0, 0.0, 14.48], [0.0, 2.1, 15.92], [1.81, 1.05, 18.93], [0.0, 0.0, 20.37], [0.0, 2.1, 21.81], [1.81, 1.05, 24.74], [7.24, 0.01, 26.15], [0.02, 2.1, 27.73], [-0.0, 4.18, 7.17], [5.44, 3.13, 8.6], [-1.82, 5.23, 10.04], [0.0, 4.19, 13.05], [5.44, 3.14, 14.48], [-1.81, 5.24, 15.92], [0.0, 4.19, 18.93], [5.44, 3.14, 20.37], [-1.81, 5.24, 21.81], [-0.0, 4.2, 24.74], [5.44, 3.12, 26.15], [-1.81, 5.24, 27.54], [5.44, 1.04, 7.17], [-0.01, 6.27, 8.6], [3.63, 2.09, 10.04], [5.44, 1.05, 13.05], [3.63, 0.0, 14.48], [3.63, 2.1, 15.92], [5.44, 1.05, 18.93], [3.63, 0.0, 20.37], [3.63, 2.1, 21.81], [5.44, 1.05, 24.73], [3.65, 0.02, 26.14], [3.61, 2.12, 27.73], [3.63, 4.18, 7.17], [1.81, 3.13, 8.6], [1.81, 5.23, 10.04], [3.63, 4.19, 13.05], [1.81, 3.14, 14.48], [1.81, 5.24, 15.92], [3.63, 4.19, 18.93], [1.81, 3.14, 20.37], [1.81, 5.24, 21.81], [3.63, 4.19, 24.74], [1.81, 3.15, 26.16], [1.8, 5.22, 27.73], [0.58, 1.04, 40.94], [-0.63, 3.14, 40.94], [1.8, 3.15, 38.93], [0.58, 1.05, 36.72], [-0.63, 3.15, 36.72], [1.79, 3.15, 34.46], [0.59, 1.05, 32.32], [-0.61, 3.12, 32.03], [1.8, 3.15, 29.95], [4.21, 3.14, 40.94], [3.0, 5.23, 40.94], [-1.83, 5.24, 38.93], [4.21, 3.15, 36.72], [3.0, 5.24, 36.72], [-1.83, 5.25, 34.48], [4.22, 3.16, 32.33], [2.97, 5.25, 32.04], [-1.84, 5.25, 30.25], [0.58, 5.23, 40.94], [3.0, 1.04, 40.94], [5.43, 1.05, 38.93], [0.58, 5.24, 36.72], [3.0, 1.05, 36.72], [5.42, 1.05, 34.45], [0.58, 5.25, 32.32], [3.03, 1.08, 32.04], [5.43, 1.06, 29.86]], "largest_force_eV_per_A": 0.017}, "notes_on_the_results": {"warnings": ["The Fermi level has reached r²SCAN's own conduction band, whose carriers hold it back, so the barriers are less sure. The edges are read just behind the relaxed atoms."]}, "run_times": ["structure search with the learned potential PET-MAD and D3 (75 atoms): 89 s on 16 vCPUs (AMD EPYC).", "r²SCAN+rVV10 potentials and edges of a bulk crystal in our DFT code (3 atoms): 5 s on 16 vCPUs (AMD EPYC).", "HSE06 band edges of a bulk crystal in our DFT code (3 atoms): 8 s on 16 vCPUs (AMD EPYC).", "r²SCAN+rVV10 relaxation of a slab in our DFT code, 2 runs (48 to 75 atoms): 23 to 319 s each on 16 vCPUs (AMD EPYC).", "r²SCAN+rVV10 single point of a slab in our DFT code, 2 runs (48 to 75 atoms): 37 to 526 s each on 16 vCPUs (AMD EPYC).", "r²SCAN+rVV10 relaxation of a slab in our DFT code, 3 runs (27 to 75 atoms): 116 to 1,705 s each on 16 vCPUs (AMD EPYC).", "r²SCAN+rVV10 single point of a slab in our DFT code, 3 runs (27 to 75 atoms): 94 to 705 s each on 16 vCPUs (AMD EPYC)."]}